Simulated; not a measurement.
{"title": "Electromigration barriers: the Mo vacancy in Al5Mo", "crystal": {"formula": "Al5Mo", "structure": "space group R-3c", "space group": "R-3c (167)", "r²SCAN conventional cell's edges in Å, and its angles": [4.904, 4.904, 26.212, 90.0, 90.0, 120.0]}, "method": "Plane-wave PAW DFT in our DFT code, in a periodic cell of 192 sites, at the perfect crystal's lattice at 0 K, with no spin–orbit coupling or zero-point energy. The learned potential PET-MAD proposed the starting structures, and gives none of the values. Structures and vibrations are r²SCAN's, without spin, with 0.25 eV of Gaussian smearing and k-points about 0.22 Å⁻¹ apart. Energies are single points on an interpolated mesh that is three times as fine, extrapolated from 0.15 eV of smearing to none, each with a search for lower electronic and magnetic states at 0.32 Å⁻¹. PBEsol and RPBE take those structures, scaled to their own volumes of the crystal. The smooth cutoff's middle is 450 eV in r²SCAN and 360 eV in the others. Each energy is corrected to zero pressure, by r²SCAN's stress and bulk modulus.", "lab_check": "This method missed its lab check. The main method differed from the measured values of 12 energies of vacancies' formation and migration by 12% on average; 5 elements' activation energies of self-diffusion by 3% on average; 5 elements' diffusion coefficients at high temperatures by a factor of 6.9 on average (all too low); 7 tracers' activation energies in compounds by 27% on average (5 too high); and 4 tracers' diffusion coefficients in compounds by a factor of 110 on average (all too low). Those are in Al, Co, Cu, Mo, MoSi2, Ni2Si, Ni3Al, NiAl, TiAl and W, and we found no firm value for Ru, Rh or Ir. Only the compounds' tracers were outside our limits. Compounds were taken as exactly stoichiometric, though a slight excess of one element can move their energies by more than these misses.", "our_tests": "In r²SCAN, in five or six crystals of high symmetry, cells of over twice the size moved 24 single defects' formation energies by 2% on average (0.13 eV at most), and 10 vacancies' barriers by 2% (0.08 eV). One of those cells' 9 searches for an interstitial missed its lowest form, by 0.2 eV. Denser k-points moved such energies by under 1% on average, and prefactors by up to threefold. A second search, on another potential, repeated 20 of 20 defects' barriers, and VASP's single points differed on 13 by under 1% on average (0.04 eV at most). A search can still miss a lower form or route. ", "about": "As this defect travels it carries 1 Mo atom the other way. A migration barrier is the highest saddle of the lowest route found on which the defect advances without end, over the lowest form that has the same atoms, which needn't lie on that route. How much it carries depends on its number too, so the activation energy adds its formation energy, with atoms taken from or given to the bulk. That is an effective energy at 300 °C, with the chemical potentials that the bulk's single defects set at the exact composition. Rates are from classical harmonic transition-state theory, with the forms in equilibrium with each other, and are poor for barriers under about 0.15 eV. All methods use r²SCAN's vibrations of all the free atoms, in which any mode under 1.0 THz counts as that, but for a saddle's unstable one. Diffusion is that of a walk on the listed hops. A hop with no prefactor of its own takes that of r²SCAN's limiting one, and a form with no vibrations of its own takes the entropy of r²SCAN's lowest. The walk's count of parallel paths can be threefold off. The temperatures stand for a working chip, an accelerated test and the hottest step in making its wiring, at zero pressure. The current's force isn't calculated here. Lengths are in Å, volumes in Å³, charges in e and moments in μB. Directions have three indices. Bader charges are rough, and are left out where the program found their basins unstable.", "search": {"about": "The potential tried hops of near atoms of either element into an empty site, and of two in a chain where one alone fell back. The defect had to stay within about 5 Å across, with at most three further misplaced atoms or empty sites. It sought no saddle over 7 eV. r²SCAN screened the likely hops by single points, and refined the lowest routes by climbing-image elastic bands.", "on the potential": {"forms": 8, "elastic bands": 50}, "in r²SCAN": {"single points": 8, "relaxations": 1, "elastic bands": 0}}, "effective formation energy of its lowest form, eV": {"r²SCAN": 1.24, "PBEsol": 1.23, "RPBE": 1.0, "spread": "0.24 eV, or 20% of their mean size"}, "supercell": [[9.8071, 5.6621, 8.7374], [-9.8071, 5.6621, 8.7374], [0.0, -11.3243, 8.7374]], "perfect crystal, in r²SCAN": {"Al": {}, "Mo": {}}, "forms, with energies over each method's lowest": [{"form": 1, "energy, eV": {"r²SCAN": 0.0, "PBEsol": 0.0, "RPBE": 0.0}, "in r²SCAN": {"parts": [{"part": "Mo vacancy", "neighbours": {"Al": "6 at 2.66, 6 at 2.87"}, "neighbours in the perfect cell": {"Al": "6 at 2.71, 6 at 2.83"}}], "structure": {"elements, in order": "Al160Mo31", "positions": [[-2.4518, -7.0777, 13.108], [-1.6857, 2.8315, 10.9223], [-3.2178, 5.6617, 15.2898], [-2.4518, 4.2465, 8.6752], [-3.2942, 2.8756, 15.2898], [7.3554, -1.4155, 13.1042], [-1.6094, 5.6175, 10.9223], [-2.4517, 4.2466, 17.537], [-0.8433, 4.2025, 15.2899], [-4.0603, 4.2906, 10.9223], [-4.8934, -2.8512, 13.1627], [-4.1421, 7.0791, 10.9214], [4.1217, 4.2399, 6.5487], [-4.9068, -2.8341, 17.4131], [4.0583, 1.4577, 6.5549], [4.9056, 2.8406, 13.0314], [-4.0659, -1.4603, 19.6552], [4.9038, 2.8345, 8.7997], [6.5092, 2.7886, 6.5504], [3.2769, -8.4469, 10.9227], [-7.3553, 1.4124, 13.1623], [3.1989, -5.6647, 10.9194], [1.7047, -2.8286, 15.2928], [2.4544, -4.2443, 8.6786], [1.595, -5.6223, 15.2833], [2.4519, 7.0808, 13.0499], [3.3085, -2.8709, 10.9288], [2.4493, -4.2489, 17.5336], [4.0493, -4.3179, 15.277], [0.8543, -4.1755, 10.9351], [2.4293, -7.0765, 13.1627], [3.2202, 2.8358, 10.9178], [1.685, 5.6653, 15.2923], [2.4508, 4.251, 8.6757], [1.6121, 2.8772, 15.2877], [-7.348, -1.4221, 13.0314], [3.3052, 5.6321, 10.9227], [2.4546, 4.2446, 17.5371], [4.0627, 4.2192, 15.2861], [0.8464, 4.2942, 10.9214], [-0.0021, -0.0097, 4.4433], [0.7818, -1.4088, 10.9261], [-0.7614, 1.414, 15.2908], [-0.0002, -0.0034, 8.675], [-0.8376, -1.371, 15.2944], [-0.0102, 0.0201, 21.7868], [0.8453, 1.3733, 10.9199], [0.0033, 0.003, 17.5365], [1.6266, -0.0463, 15.2895], [-1.6057, 0.0424, 10.9245], [0.0094, -2.828, 13.1807], [0.766, 7.0812, 10.9245], [-0.7732, 9.925, 15.2894], [0.0031, -2.8296, 17.4125], [-0.8439, 7.1268, 15.2908], [-0.0123, -2.8499, 4.312], [0.8291, -1.4496, 19.6636], [-0.0042, 8.4946, 17.5365], [1.6061, 8.4532, 15.2944], [-1.612, -2.7858, 19.6573], [-2.45, 1.4144, 13.1675], [-1.6875, 0.004, 19.6569], [6.6205, -2.8069, 15.3312], [-2.4502, 1.4174, 17.4166], [6.5013, -5.6207, 15.2784], [-2.4405, 1.4263, 4.3043], [-1.6133, 2.7984, 19.6667], [7.3625, -4.2868, 17.545], [8.9347, -4.2386, 15.3085], [5.7442, -4.2029, 10.9193], [-2.4546, -1.4139, 21.8998], [8.1184, 2.8169, 10.9288], [-3.2148, 0.0142, 6.546], [7.3561, 4.2432, 8.6787], [-3.3122, -2.7635, 6.5396], [-2.449, -1.4172, 13.0498], [-1.5914, -0.0676, 2.1977], [-2.4525, -1.4123, 8.7962], [-0.8501, -1.4776, 6.5554], [5.7537, 4.3086, 10.9194], [-4.9055, 5.6612, 13.1675], [5.682, -1.4175, 10.9294], [4.1405, 1.4267, 15.2785], [4.9044, -0.0023, 8.6793], [4.1208, -1.3719, 15.3086], [-4.8999, -5.6774, 13.0418], [5.7469, 1.3734, 10.9194], [4.8651, 0.0139, 17.545], [6.5177, -0.0837, 15.3314], [3.299, 0.0438, 10.9196], [4.9186, -2.8355, 13.1704], [5.7002, 7.1294, 10.9036], [-5.6712, 4.2481, 6.5554], [4.8722, -2.8575, 17.4046], [-5.7437, 1.4632, 6.5552], [-4.9037, 2.829, 13.0447], [-4.0241, -7.1373, 10.8809], [-4.9011, 2.8306, 8.7955], [-3.2868, 2.7964, 6.5454], [3.2863, -2.7785, 19.6713], [2.4547, 1.4171, 13.1624], [3.1889, -0.0037, 19.6726], [-8.0923, -2.8275, 15.277], [2.4486, 1.4165, 17.416], [-8.2099, -5.6026, 15.2927], [2.4488, 1.414, 4.3124], [-6.5007, -2.8907, 10.9194], [-7.352, -4.2477, 17.5335], [-5.7356, -4.3008, 15.2833], [0.8321, 1.4696, 19.6661], [2.4444, -1.4089, 21.9182], [-6.5886, 2.8279, 10.9199], [1.6833, -0.0047, 6.5569], [-7.3581, 4.2485, 8.6751], [1.5985, -2.8011, 6.5521], [2.4742, -1.4167, 13.0494], [-6.5156, 5.616, 10.9244], [2.4528, -1.4199, 8.799], [4.0571, -1.4631, 6.5533], [0.8408, -1.3882, 2.1887], [0.0001, 5.6642, 13.1675], [0.7677, 4.245, 19.6568], [-0.7966, -4.2983, 6.5711], [-0.0024, 5.6626, 17.4167], [-0.8794, -7.0182, 6.5939], [-0.0151, -5.6578, 13.0417], [-8.9669, 1.3677, 10.9196], [0.0314, -5.6358, 8.8075], [1.6172, -5.7147, 6.541], [8.1903, 0.0347, 10.9294], [-0.0037, 2.8463, 21.9078], [0.7631, 1.4043, 2.1962], [-0.7785, 4.2485, 6.5454], [0.0386, -8.5072, 8.6671], [-0.8434, 1.4576, 6.5553], [0.002, 2.832, 13.0447], [0.7828, -7.1214, 10.9036], [-0.0009, 2.8333, 8.7955], [1.6045, 2.7873, 6.5551], [-1.6141, -8.4098, 10.8807], [7.344, 1.4047, 13.1704], [-1.717, -5.6864, 10.8808], [-3.2161, -2.8352, 15.2925], [-2.4589, -4.2064, 8.6671], [-3.2901, -5.6295, 15.2828], [-2.4536, 7.0788, 13.0447], [-1.5977, -2.8725, 10.9337], [-2.4533, -4.2485, 17.5329], [-0.8407, -4.2904, 15.2927], [-4.0311, -4.2548, 10.9036], [4.9159, 5.6809, 13.1628], [-4.1303, -1.432, 10.9227], [-5.6695, 1.4119, 15.2877], [-4.8992, -0.0015, 8.6758], [-5.7325, -1.3815, 15.286], [4.8942, -5.6653, 13.0314], [-4.0597, 1.3664, 10.9215], [-4.9065, -0.0015, 17.5371], [-3.2914, -0.0453, 15.2923], [-6.5096, 0.0399, 10.9178], [-2.4518, 4.2466, 13.1061], [-4.9058, -2.8252, 8.7358], [4.8985, 2.8313, 4.3665], [-7.3553, 1.4156, 8.7374], [2.4518, -4.2466, 13.1061], [2.4581, -7.0787, 8.7358], [2.4546, 4.2508, 13.1039], [0.0023, -0.0059, 0.0014], [0.005, -0.0003, 13.1083], [0.0041, -2.8262, 8.739], [-0.0023, 8.4975, 13.1082], [-2.4504, 1.4119, 8.742], [7.3487, -4.2506, 13.1005], [-2.4518, -1.4156, 17.4747], [-2.4518, -1.4156, 4.3687], [-4.9072, 5.6627, 8.742], [4.9035, 0.0077, 13.1006], [4.9011, -2.834, 8.7327], [-4.9103, 2.8348, 4.3741], [2.4518, 1.4155, 8.7374], [-7.3553, -4.2466, 13.106], [2.4456, -1.4146, 17.4764], [2.449, -1.4197, 4.3708], [0.0025, 5.665, 8.742], [0.0068, -5.666, 4.3632], [0.0038, 2.8304, 17.4701], [0.0001, 2.8233, 4.3741], [7.354, 1.4191, 8.7327], [-2.4451, -4.2427, 13.1115], [4.8998, 5.6573, 8.7358], [-4.9013, -0.0045, 13.1039]]}}}], "hops, with energies likewise": [], "directions": {"in the basal plane": "The search found no route that advances without end.", "along c": "The search found no route that advances without end."}, "for reference, copper's vacancy, calculated alike": {"migration barrier, eV": {"r²SCAN": 0.81, "PBEsol": 0.82, "RPBE": 0.69}, "activation energy, with its formation, eV": {"r²SCAN": 1.96, "PBEsol": 2.07, "RPBE": 1.68}}, "run_times": ["r²SCAN relaxation of the crystal, and its stresses in each functional, in our DFT code (12 atoms): 227 s on 16 vCPUs (AMD EPYC).", "r²SCAN relaxation in our DFT code, 2 runs (191 to 192 atoms): 8 s each on one H200.", "r²SCAN single point, with a search for lower electronic states, in our DFT code (192 atoms): 25 s on one H200.", "PBEsol single point, with a search for lower electronic states, in our DFT code, 2 runs (191 to 192 atoms): 13 s each on one H200.", "RPBE single point, with a search for lower electronic states, in our DFT code, 2 runs (191 to 192 atoms): 11 s each on one H200.", "r²SCAN vibrations in our DFT code, 2 runs (192 atoms): 19 to 20 s each on one H200.", "search for forms and paths on a learned potential (191 atoms): 706 s on 16 vCPUs (Intel Xeon).", "r²SCAN single points on proposed structures in our DFT code, 2 runs (191 atoms): 96 to 277 s each on 16 vCPUs (AMD EPYC).", "r²SCAN single point, with a search for lower electronic states, in our DFT code (191 atoms): 332 s on 16 vCPUs (AMD EPYC).", "r²SCAN vibrations, for some of the atoms, in our DFT code, 3 runs (191 atoms): 3,196 to 4,989 s each on 16 vCPUs (AMD EPYC)."]}